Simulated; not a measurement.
{"formula": "SrPtAl2Ge", "space_group": "I4mm", "property": "orbital make-up of the electronic states", "method": {"name": "r²SCAN, with Löwdin's projections of the states", "program": "our DFT code", "known_error": "In our tests on 61 crystals, our DFT code and VASP agreed within 0.05 eV on a centre and 1 point on a share nine times in ten, but another choice of orbitals often changes a share by 10 to 60% of itself, and typically moves a centre by 0.1 eV, or by 0.3 for an early metal's d and 0.7 for a metal's p."}, "notes": ["Our DFT code projects the states on free atoms' orbitals, made orthogonal by Löwdin's method, and our own script averages over energy, so counts and shares are approximate.", "A shell's centre is the mean energy of the middle 80% of its filled states, over all its element's atoms, and its marks are the means around their 10% and 90% points. Its count includes its share of the bonds, so a formally empty shell has one too.", "Energies are from the Fermi level, and states are counted down to −12 eV, or −17 for Al 3p, Ge 4s and Ge 4p. A shell may have gaps between its marks, so its centre is a mean and needn't be a level. Weight in a distant band can pull a mark far out, and the centre too.", "Densities of states are of both spins, and are converged to about 5%, except beside narrow peaks and in dips. Those at the Fermi level are averaged over about 0.1 eV, so beside a steep edge they take in its tail.", "The rest of the states lies in shells that aren't named, such as most elements' outer s, or in no orbital, as between the atoms. Most metals' empty p shells aren't projected on, so their neighbours' counts and shares take in part of that weight.", "The empty d shell of Sr is projected on for the shares, and not for the counts.", "The d shell of Sr is wide enough to take in part of the neighbours' states, so its weight at the Fermi level can be too high.", "These states are calculated without spin–orbit coupling, which would split Pt 5d."], "values": {"filled_shells": {"Pt 5d": {"electrons_per_atom": 9.1, "centre_eV": -3.96, "lower_mark_eV": -5.2, "upper_mark_eV": -2.3}, "Al 3p": {"electrons_per_atom": 2.1, "centre_eV": -3.79, "lower_mark_eV": -8.5, "upper_mark_eV": -0.7}, "Ge 4s": {"electrons_per_atom": 1.4, "centre_eV": -8.56, "lower_mark_eV": -10.3, "upper_mark_eV": -3.7}, "Ge 4p": {"electrons_per_atom": 3.4, "centre_eV": -2.77, "lower_mark_eV": -6.0, "upper_mark_eV": -0.8}}, "states_at_the_fermi_level_per_eV_per_atom": 0.29, "mean_states_per_eV_per_atom_in_ranges_from_the_fermi_level": {"−1.5 to 0 eV": 0.38, "−0.3 to 0 eV": 0.31, "0 to 0.3 eV": 0.27, "0 to 1.5 eV": 0.27}, "shares_at_the_fermi_level_percent": {"Al 3p": 31, "Ge 4p": 21, "Sr 4d": 17, "Pt 5d": 12, "Ge 4s": 1, "the rest": 17}, "states_at_the_fermi_level_per_eV_per_atom_of_its_element": {"Sr 4d": 0.25, "Pt 5d": 0.18, "Al 3p": 0.22, "Ge 4s": 0.013, "Ge 4p": 0.31}}, "structure": {"cell": {"a": 4.235, "c": 11.227}, "sites": [["Sr", "2a", 0, 0, 0], ["Pt", "2a", 0, 0, 0.3632], ["Al", "4b", 0, 0.5, 0.2474], ["Ge", "2a", 0, 0, 0.5971]], "relaxed_in": "r²SCAN", "starting_structure": "a guess, made by putting other elements into another crystal's structure, and relaxing or resizing it with learned potentials"}, "ground_state": {"method": "r²SCAN", "program": "our DFT code", "energy_above_hull_meV_per_atom": 0, "magnetic_order": "none"}, "notes_on_the_results": {"notes": ["Within 1.5 eV of the Fermi level the density of states, per eV and atom and averaged over about 0.1 eV, is highest (0.57) at −1.30 eV. Within 1.5 eV of the Fermi level it is lowest (0.21) at +1.05 eV."]}, "run_times": {"this_property": ["Our DFT code, r²SCAN single point with density of states, 2 runs (5 atoms, 9×9×9 k-mesh, 17×17×17 k-mesh for the density of states): 62 s each on 4 vCPUs (AMD EPYC).", "Of these, the runs added for the analysis of the shells (methods run: r²SCAN) used 4.1 vCPU-minutes.", "Of these, the runs added for the analysis of the Fermi level (methods run: r²SCAN) used 4.1 vCPU-minutes.", "A calculation may also rest on runs that weren't added for it."]}}